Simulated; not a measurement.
{"property": "migration barrier, by several methods", "host": "GaP", "host_structure": "zinc-blende", "defect": "interstitial Au", "charge": 1, "unpaired_electrons": 0, "definition": "The highest point of the lowest path that was found on which the guest can travel without end in at least one direction, counted from the defect's lowest form (a form is a relaxed local minimum), at a fixed charge and spin. As for diffusion in equilibrium, the path needn't pass through that form, though a guest that starts there has to get out of it first. The guest may take a host atom's site while that atom stays beside it (within 3.3 Å for the lowest form, unless the path has a lower one, and about 4.7 Å on the way, or 0.3 Å more in the larger cell). It leaves out the energy to form the defect, and any trapping at others. That path is r²SCAN's, for travel in all three dimensions. A rough first look in r²SCAN tried the charges +3, +1, 0 and −1, and set aside +3, for which it had no lowest form that held its carriers. This one was taken as the lowest of the rest over part of the gap. It needn't be the stable one at a given Fermi level.", "in_every_method": "The structures are r²SCAN's, in fixed supercells on the host's r²SCAN lattice, and the other methods' values are at those. A method shares the doubts of those that it builds on. There is no zero-point, thermal or spin–orbit term, and the two functionals have no added dispersion term. The values are for supercells with no spin polarisation, and a state with opposite moments on two parts of the defect can be lower. A charged cell has a uniform background, and no correction, which would nearly cancel in a barrier.", "check_against_measurements": "The measured barriers were of guests and vacancies, mostly in silicon, all under 2.1 eV, and none of a halogen. RPA+ and CCSD(T) came no nearer than r²SCAN. The search can miss a lower form or path, which no later method would mend, and a measured barrier can include trapping or be along a harder direction.", "methods": [{"method": "r²SCAN", "program": "dft", "how": "Plane-wave PAW DFT, on the host's r²SCAN lattice, with the supercell fixed and all atoms free. Forms were relaxed from many starts and joined by climbing-image elastic bands, in r²SCAN at 420 eV, in 64 sites with 2×2×2 k-points. The search then went on from its low forms and hops in 216 sites with one mean-value k-point. In all it took 97 relaxations and 57 bands in r²SCAN. r²SCAN's barrier is from single points on the deciding structures, at 520 eV with 2×2×2 k-points. Those runs were made earlier, and aren't among the times below.", "known_error": "It missed 20 measured barriers in covalent semiconductors by 0.11 eV on average (at worst 0.75 too low).", "barrier_eV": 0.51}, {"method": "HSE06", "program": "dft", "how": "r²SCAN's value, plus the change from r²SCAN to HSE06 in self-consistent single points, in 64 sites at 520 eV with 2×2×2 k-points.", "known_error": "It missed 20 measured barriers in covalent semiconductors by 0.14 eV on average (at worst 0.76 too low).", "doubts": ["Some of these results are doubtful; see the notes after them."], "barrier_eV": 0.48, "notes_on_the_results": {"doubts": ["In earlier runs, with structures that HSE06 relaxed itself, its barrier was 0.37 eV, so r²SCAN's may not suit this or the later methods."]}}, {"method": "RPA+ on r²SCAN's orbitals", "program": "dft", "how": "r²SCAN's value, plus the change from r²SCAN to exact exchange with random-phase correlation and a local short-range correction, evaluated once on r²SCAN's orbitals. That is for the whole cell of 64 sites at 500 eV, without the cores' correlation, at the one k-point (½, ½, 0).", "known_error": "It missed 19 measured barriers in covalent semiconductors by 0.11 eV on average (at worst 0.78 too low). Another k-point moved its change by up to 0.24 eV in a test with a small gap, and by 0.03 or less in four others.", "barrier_eV": 0.45, "each_run_with_its_scf": ["15.9 minutes on 32 vCPUs, with 19 GiB", "16.5 minutes on 32 vCPUs, with 19 GiB"]}, {"method": "RPA+ on HSE06's orbitals", "program": "dft", "how": "HSE06's value, plus the change from HSE06 to exact exchange with random-phase correlation and a local short-range correction, evaluated once on HSE06's orbitals. That is for the whole cell of 64 sites at 500 eV, without the cores' correlation, at the one k-point (½, ½, 0).", "known_error": "It missed 20 measured barriers in covalent semiconductors by 0.11 eV on average (at worst 0.77 too low). Other k-points moved its change by up to 0.05 eV in five hops in Si and Ge.", "barrier_eV": 0.46, "each_run_with_its_scf": ["21.1 minutes on 32 vCPUs, with 24 GiB", "18.5 minutes on 32 vCPUs, with 24 GiB"]}, {"method": "CCSD(T) embedded in RPA+", "program": "dft", "how": "The value in RPA+ on HSE06's orbitals, plus the change when coupled cluster with singles, doubles and perturbative triples replaces it for 54 electrons on and around 1 Au, 2 P and 2 Ga, in the same cell and at the same k-point. It keeps about 8 to 11 virtual natural orbitals for each occupied one, with an MP2 correction for more. The rest of the crystal stays in RPA+.", "known_error": "It missed 20 measured barriers in covalent semiconductors by 0.11 eV on average (at worst 0.73 too low). A larger region or more virtual orbitals moved it by up to 0.03 eV in five simple closed-shell hops.", "barrier_eV": 0.5, "each_run_with_its_scf_and_rpa": ["49.7 minutes on 32 vCPUs, with 40 GiB", "51.1 minutes on 32 vCPUs, with 38 GiB"]}], "warnings_in_those_runs": {"correlation_precision": "With these settings, the correlated method runs partly below double precision."}, "structures": {"about": "r²SCAN's places in the smaller cell, in Å, of the atoms near the change, at the minimum and then at the saddle, where like atoms are paired by nearness. The saddle needn't lie beside the minimum, so the arrows needn't show a single hop, and an atom's periodic image may be nearer to the guest than the place that is shown. A star marks CCSD(T)'s region.", "unit_cell_ang": [[5.451, 0.0, 0.0], [0.0, 5.451, 0.0], [0.0, 0.0, 5.451]], "supercell_ang": [[0.0, 0.0, 10.902], [10.902, 0.0, 0.0], [0.0, 10.902, 0.0]], "atoms": ["Au* 0.00 0.00 0.00 → 0.68 0.30 -0.69", "P* 1.13 -2.01 -0.31 → 1.07 -1.96 -0.30", "Ga* -0.80 -0.19 -2.26 → -0.97 -0.17 -2.35", "P* -2.07 1.11 -0.54 → -1.99 1.04 -0.56", "Ga* 2.44 -0.45 0.97 → 2.43 -0.48 1.05", "P 0.89 0.98 2.27 → 0.90 0.97 2.24", "Ga -0.53 2.46 0.89 → -0.49 2.37 0.85", "P 0.85 1.02 -3.33 → 0.81 1.05 -3.36", "Ga 2.19 2.32 -1.85 → 2.22 2.37 -1.86", "P 3.60 0.97 -0.50 → 3.61 0.97 -0.47"]}, "run_times": ["r²SCAN single point, in the DFT code, 2 runs (65 atoms): 17 to 23 s each on 16 vCPUs (AMD EPYC).", "HSE06 single point, in the DFT code, 2 runs (65 atoms): 122 to 138 s each on 16 vCPUs (AMD EPYC).", "RPA+ single point on r²SCAN's orbitals, in the DFT code, 2 runs (65 atoms): 956 to 994 s each on 32 vCPUs (AMD EPYC).", "RPA+ single point on HSE06's orbitals, in the DFT code, 2 runs (65 atoms): 1,111 to 1,271 s each on 32 vCPUs (AMD EPYC).", "CCSD(T) within RPA+ single point on HSE06's orbitals, in the DFT code, 2 runs (65 atoms): 2,982 to 3,068 s each on 32 vCPUs (AMD EPYC)."]}